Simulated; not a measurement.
{"material": "Fm-3m Mg₂Si(110) on I-42d CuInSe₂(101)", "family": "junctions of semiconductors and insulators", "design": {"substrate": "CuInSe2", "film": "Mg2Si", "fit": 1}, "method": "One abrupt interface between two stoichiometric slabs in vacuum, at 0 K, with the film strained to the substrate. Indices are on the axes of each space group's standard setting. Each crystal was relaxed beforehand in r²SCAN+rVV10 in VASP. The learned potential PET-MAD ranked its faces and endings, and with D3 chose the arrangement, and but for magnetic metals and some other magnets set the film's thinning and inner displacements and each slab's far face, which DFT holds as they are. r²SCAN+rVV10 in our DFT code (PAW, 480 eV, dipole correction) relaxed up to 6 Å on each side of the interface, and the same atoms of each slab alone, for up to three pairs of endings. The values are those of the pair with the highest work of separation less the cost of its two cuts, which is the potential's less what the bare slabs gain in DFT. Band edges are those of the unstrained bulk crystals in HSE06, plus any spin–orbit shift from r²SCAN in VASP, lined up by the atoms' potentials in each slab's middle, and followed to the interface along any field there.", "check_against_measurements": {"summary": "The valence offsets were compared with published measurements on 103 pairs, whatever face was measured, and the conduction offsets on 40, many of them derived from measured gaps. They were 0.91 and 0.93 eV off (root mean square). Half of the valence offsets were within 0.38 eV, but 19 missed by over 1 eV, and the worst by 3.9 eV. Sorted afterwards, those with a face that is said to be made neutral by a partly filled plane, or with a warning of a field, did no better than predicting no change, and those with a gap of over 6 eV were about 1.2 eV off. The work and the dipole are unchecked. About a fifth of the library was added after this comparison: most of its magnets, ordered alloys and semimetals, every crystal of over 24 atoms, and those with Pr, Nd or a noble gas.", "properties": {"valence offset": {"bar": "missed, with a mean error in a change of 0.92 eV, against a bar of 0.35 and 1.76 for predicting no change", "least_change_taken_as_resolved": "0.95 eV"}, "conduction offset": {"bar": "missed, with a mean error in a change of 0.70 eV, against a bar of 0.35 and 1.42 for predicting no change", "least_change_taken_as_resolved": "0.95 eV"}}}, "known_limit": "Our DFT code often warns that a k-mesh, which is shifted off Γ, lacks the crystal's symmetry. For 107 bulk crystals with that warning, the HSE06 gaps were within 0.1 eV of VASP's. Its effect on the slabs is untested.", "warnings": ["Nothing tests how far the two crystals would react in time, or whether this interface could be grown. Other faces, endings or oxygen contents can give very different values."], "caution": "Some of these results are doubtful; see the notes after them.", "substrate": {"formula": "CuInSe2", "space_group": "I-42d", "lattice_lengths_A": [5.786, 5.786, 11.613], "face": "(101)", "cells_in_the_ending": 1, "outer_planes_before_relaxing": "Se, In at 0.8 Å, Se at 1.5 Å, In at 2.1 Å", "on_the_relaxed_bare_face": "each element's outermost atom lies at a depth of 0.0 Å for Se, 1.4 Å for In and 3.2 Å for Cu", "hse06_gap_eV": 0.74, "r2scan_rvv10_gap_without_spin_orbit_coupling_eV": 0.03, "spin_orbit_coupling_included": true, "bare_ionisation_energy_eV": 5.66, "bare_electron_affinity_eV": 4.92}, "film": {"formula": "Mg2Si", "space_group": "Fm-3m", "lattice_lengths_A": [6.322, 6.322, 6.322], "face": "(110)", "cells_in_the_ending": 1, "outer_planes_before_relaxing": "Mg₂Si, Mg₂Si at 2.2 Å", "on_the_relaxed_bare_face": "each element's outermost atom lies at a depth of 0.0 Å for Si and 0.1 Å for Mg", "note": "The lattice lengths are the unstrained crystal's, and the bare levels the strained film's.", "hse06_gap_eV": 0.54, "r2scan_rvv10_gap_without_spin_orbit_coupling_eV": 0.4, "spin_orbit_coupling_included": false, "bare_ionisation_energy_eV": 4.11, "bare_electron_affinity_eV": 3.58}, "fit": "4 cells of Mg₂Si(110) on 3 of CuInSe₂(101), with [1-11] along [1-3-1], in 112.6 Å² and 240 atoms; the film is strained by +2.6% and −2.9% in the plane and +0.3% along its normal", "values": {"valence_offset_eV": 0.6, "conduction_offset_eV": 0.4, "work_of_separation_J_per_m2": 1.15, "shortest_distance_across_A": 2.56, "interface_dipole_eV": -0.95, "alignment": "staggered (type II), with the lower conduction edge in CuInSe₂ and the higher valence edge in Mg₂Si"}, "standard_errors": {"work_of_separation_J_per_m2": 0.01, "valence_offset_eV": 0.27, "conduction_offset_eV": 0.27, "interface_dipole_eV": 0.3, "shortest_distance_across_A": 0.15}, "definitions": {"valence_offset_eV": "The film's valence edge less the substrate's.", "conduction_offset_eV": "The film's conduction edge less the substrate's.", "work_of_separation_J_per_m2": "The energy to part the interface into two relaxed slabs, with the film still strained.", "shortest_distance_across_A": "The shortest distance between an atom of the substrate and one of the film.", "interface_dipole_eV": "How far joining raises the film's levels against the substrate's, from where a common vacuum level puts them.", "standard_errors": "Rough allowances for tied endings, a field in a slab, charge in r²SCAN's bands or a semimetal's gap on the k-mesh. They aren't statistical, and leave out the method's own error."}, "search": ["the learned potential PET-MAD, with D3's dispersion, relaxed 32 placings of 2 pairs of endings, and has a work of separation of 1.20 J/m² for this one", "CuInSe₂ ends, before relaxing and in one cell of its face, in Se, In at 0.8 Å, Se at 1.5 Å, In at 2.1 Å", "Mg₂Si ends, before relaxing and in one cell of its face, in Mg₂Si, Mg₂Si at 2.2 Å"], "other_endings": ["in the same DFT with CuInSe₂ ending in Cu, Se at 0.6 Å, Cu at 1.3 Å, Se at 1.8 Å, which ranks 0.03 J/m² behind: valence offset +0.97 eV, conduction offset +0.77 eV, dipole −0.50 eV and work of separation 1.13 J/m², with a bare ionisation energy of 5.59 eV for CuInSe₂ and Si–Cu nearest across (its joined cell's furthest atom, of Cu, moved 1.32 Å; less sure, for charge in r²SCAN's own bands and a rearranged joined cell)", "another pair of endings ties with the first, in this ranking or in the potential's alone, so its values could have come first"], "bonding": "shortest distance across 2.56 Å (Si–In, the film's atom first); contacts within 1.17 times their covalent radii and 0.7 Å of both atoms' shortest: Si–In 2.7 per nm² at 2.56–2.67 Å, Mg–Se 6.2 per nm² at 2.59–2.88 Å, Mg–In 1.8 per nm² at 3.06–3.07 Å", "structure": {"cell_A": [[8.679, 6.487, 0.0], [-8.679, 6.487, 0.0], [0.0, 0.0, 60.48]], "symbols": "Cu Se Cu Se In Se In Se Cu Se Cu Se In Se In Se Cu Se Cu Se In Se In Se Cu Se Cu Se In Se In Se Cu Se Cu Se In Se In Se Cu Se Cu Se In Se In Se Cu Se Cu Se In Se In Se Cu Se Cu Se In Se In Se Cu Se Cu Se In Se In Se Cu Se Cu Se In Se In Se Cu Se Cu Se In Se In Se Cu Se Cu Se In Se In Se Cu Se Cu Se In Se In Se Cu Se Cu Se In Se In Se Cu Se Cu Se In Se In Se Mg Mg Si Mg Mg Si Mg Mg Si Mg Mg Si Mg Mg Si Mg Mg Si Mg Mg Si Mg Mg Si Mg Mg Si Mg Mg Si Mg Mg Si Mg Mg Si Mg Mg Si Mg Mg Si Mg Mg Si Mg Mg Si Mg Mg Si Mg Mg Si Mg Mg Si Mg Mg Si Mg Mg Si Mg Mg Si Mg Mg Si Mg Mg Si Mg Mg Si Mg Mg Si Mg Mg Si Mg Mg Si Mg Mg Si Mg Mg Si Mg Mg Si Mg Mg Si Mg Mg Si Mg Mg Si Mg Mg Si Mg Mg Si Mg Mg Si Mg Mg Si Mg Mg Si Mg Mg Si", "substrate_atoms": 120, "positions_from_the_learned_potential_A": [[2.89, 7.17, 7.56], [-1.28, 8.55, 6.78], [3.19, 9.86, 8.15], [-4.48, 5.73, 8.33], [-0.12, 7.87, 8.97], [1.54, 9.77, 9.79], [-0.02, 11.8, 10.38], [-1.44, 7.29, 11.18], [2.89, 9.14, 11.67], [-4.51, 4.6, 12.32], [-0.0, 6.54, 12.97], [1.45, 8.41, 13.46], [0.0, 10.43, 14.26], [-7.06, 5.89, 14.91], [2.89, 7.83, 15.56], [-4.34, 3.37, 16.36], [-5.79, 5.23, 16.85], [1.27, 7.18, 17.5], [-0.0, 9.12, 18.15], [1.45, 10.99, 18.64], [2.89, 6.52, 19.44], [-1.27, 8.47, 20.09], [2.89, 10.41, 20.74], [-4.34, 5.95, 21.54], [0.0, 7.81, 22.03], [1.27, 9.76, 22.68], [-0.0, 11.7, 23.33], [-1.45, 7.08, 23.82], [2.89, 9.1, 24.62], [-4.16, 4.56, 25.27], [-0.0, 6.51, 25.91], [1.47, 8.51, 26.75], [-0.02, 10.34, 27.2], [-7.38, 5.78, 27.83], [2.85, 7.87, 28.64], [-1.61, 9.66, 28.88], [-5.82, 5.12, 29.82], [1.44, 7.27, 30.54], [-0.6, 8.88, 31.12], [0.98, 11.15, 31.61], [-2.89, 7.17, 7.56], [1.61, 2.06, 6.78], [-2.6, 9.86, 8.15], [7.09, 5.73, 8.33], [-5.9, 7.87, 8.97], [-4.25, 9.77, 9.79], [2.87, 5.31, 10.38], [-7.22, 7.29, 11.18], [-2.89, 9.14, 11.67], [-1.62, 11.09, 12.32], [-5.79, 6.54, 12.97], [-4.34, 8.41, 13.46], [2.89, 3.94, 14.26], [4.51, 5.89, 14.91], [-2.89, 7.83, 15.56], [-1.45, 9.85, 16.36], [5.79, 5.23, 16.85], [-4.51, 7.18, 17.5], [2.89, 2.64, 18.15], [4.34, 4.5, 18.64], [-2.89, 6.52, 19.44], [1.62, 1.98, 20.09], [-2.89, 10.41, 20.74], [7.23, 5.95, 21.54], [-5.79, 7.81, 22.03], [4.16, 3.27, 22.68], [2.89, 5.22, 23.33], [-7.23, 7.08, 23.82], [-2.89, 9.1, 24.62], [-1.27, 11.05, 25.27], [-5.79, 6.51, 25.91], [-4.34, 8.51, 26.72], [2.99, 3.97, 27.16], [4.15, 5.95, 27.86], [-2.97, 7.68, 28.53], [1.52, 3.18, 28.91], [5.91, 5.35, 29.69], [-4.22, 7.06, 30.51], [2.71, 2.54, 31.12], [4.2, 4.88, 31.6], [0.0, 0.68, 7.56], [4.5, 8.55, 6.78], [0.3, 3.38, 8.15], [1.3, 5.73, 8.33], [5.67, 7.87, 8.97], [-1.36, 3.28, 9.79], [-2.91, 5.31, 10.38], [4.35, 7.29, 11.18], [0.0, 2.65, 11.67], [1.27, 4.6, 12.32], [5.79, 6.54, 12.97], [-1.45, 1.92, 13.46], [-2.89, 3.94, 14.26], [-1.27, 5.89, 14.91], [-0.0, 1.35, 15.56], [1.45, 3.37, 16.36], [0.0, 5.23, 16.85], [7.06, 7.18, 17.5], [-2.89, 2.64, 18.15], [-1.45, 4.5, 18.64], [0.0, 0.04, 19.44], [4.51, 8.47, 20.09], [-0.0, 3.93, 20.74], [1.45, 5.95, 21.54], [5.79, 7.81, 22.03], [-1.62, 3.27, 22.68], [-2.89, 5.22, 23.33], [4.34, 7.08, 23.82], [0.0, 2.62, 24.62], [1.62, 4.56, 25.27], [5.79, 6.51, 25.91], [-1.46, 2.05, 26.7], [-3.01, 3.84, 27.27], [-1.66, 5.8, 27.8], [0.1, 1.31, 28.36], [4.42, 9.61, 29.22], [0.14, 5.29, 29.59], [7.6, 7.21, 30.35], [-2.63, 2.59, 31.3], [-1.12, 4.83, 31.82], [-1.88, 6.53, 53.61], [-1.88, 3.56, 53.61], [-4.05, 5.05, 53.7], [-4.05, 3.46, 51.47], [-4.05, 6.63, 51.47], [-1.88, 1.8, 51.51], [-1.88, 6.68, 49.22], [-1.88, 3.41, 49.22], [-4.05, 5.05, 49.22], [-4.05, 3.44, 46.97], [-4.05, 6.66, 46.97], [-1.88, 1.8, 46.97], [-1.88, 6.68, 44.73], [-1.88, 3.41, 44.73], [-4.05, 5.05, 44.73], [-4.05, 3.44, 42.49], [-4.05, 6.66, 42.49], [-1.88, 1.8, 42.49], [-1.88, 6.68, 40.25], [-1.88, 3.41, 40.25], [-4.05, 5.05, 40.25], [-4.04, 3.43, 38.04], [-4.05, 6.67, 37.96], [-1.89, 1.8, 38.03], [-1.81, 6.71, 35.68], [-1.91, 3.46, 35.85], [-4.03, 5.16, 35.65], [-4.19, 3.26, 33.81], [-3.94, 6.77, 33.2], [-1.99, 1.74, 33.76], [2.46, 6.53, 53.61], [2.46, 3.56, 53.61], [0.29, 5.05, 53.7], [0.29, 3.46, 51.47], [0.29, 6.63, 51.47], [-6.22, 8.29, 51.51], [2.46, 6.68, 49.22], [2.46, 3.41, 49.22], [0.29, 5.05, 49.22], [0.29, 3.44, 46.97], [0.29, 6.66, 46.97], [-6.22, 8.29, 46.97], [2.46, 6.68, 44.73], [2.46, 3.41, 44.73], [0.29, 5.05, 44.73], [0.29, 3.44, 42.49], [0.29, 6.66, 42.49], [-6.22, 8.29, 42.49], [2.46, 6.68, 40.25], [2.46, 3.41, 40.25], [0.29, 5.05, 40.25], [0.29, 3.43, 38.0], [0.27, 6.65, 38.01], [-6.22, 8.29, 37.99], [2.44, 6.66, 35.89], [2.43, 3.46, 35.77], [0.27, 5.05, 35.77], [0.14, 3.36, 33.61], [0.43, 6.64, 33.35], [2.37, 1.85, 33.58], [-6.22, 6.53, 53.61], [2.46, 10.05, 53.61], [0.29, 11.54, 53.7], [0.29, 9.95, 51.47], [-8.39, 6.63, 51.47], [2.46, 8.29, 51.51], [-6.22, 6.68, 49.22], [2.46, 9.9, 49.22], [0.29, 11.53, 49.22], [0.29, 9.92, 46.97], [-8.39, 6.66, 46.97], [2.46, 8.29, 46.97], [-6.22, 6.68, 44.73], [2.46, 9.9, 44.73], [0.29, 11.53, 44.73], [0.29, 9.92, 42.49], [-8.39, 6.66, 42.49], [2.46, 8.29, 42.49], [-6.22, 6.68, 40.25], [2.46, 9.9, 40.25], [0.29, 11.53, 40.25], [0.28, 9.93, 38.03], [-8.38, 6.67, 38.01], [2.46, 8.29, 38.1], [-6.26, 6.66, 35.68], [2.48, 9.9, 35.95], [0.3, 11.58, 35.81], [0.52, 9.88, 33.81], [0.16, 0.22, 33.04], [2.48, 8.23, 33.86], [6.8, 6.53, 53.61], [-1.88, 10.05, 53.61], [4.63, 5.05, 53.7], [4.63, 3.46, 51.47], [4.63, 6.63, 51.47], [-1.88, 8.29, 51.51], [6.8, 6.68, 49.22], [-1.88, 9.9, 49.22], [4.63, 5.05, 49.22], [-4.05, 9.92, 46.97], [4.63, 6.66, 46.97], [-1.88, 8.29, 46.97], [6.8, 6.68, 44.73], [-1.88, 9.9, 44.73], [4.63, 5.05, 44.73], [-4.05, 9.92, 42.49], [4.63, 6.66, 42.49], [-1.88, 8.29, 42.49], [6.8, 6.68, 40.25], [-1.88, 9.9, 40.25], [4.63, 5.05, 40.25], [-4.05, 9.9, 38.01], [4.63, 6.65, 38.03], [-1.88, 8.28, 37.99], [6.78, 6.6, 35.81], [-1.83, 9.95, 35.79], [4.62, 4.99, 35.84], [-3.97, 9.87, 33.64], [4.49, 6.61, 33.6], [-1.76, 8.39, 33.5]], "relaxed_positions_A": [[2.89, 7.17, 7.56], [-1.28, 8.55, 6.78], [3.19, 9.86, 8.15], [-4.48, 5.73, 8.33], [-0.12, 7.87, 8.97], [1.54, 9.77, 9.79], [-0.02, 11.8, 10.38], [-1.44, 7.29, 11.18], [2.89, 9.14, 11.67], [-4.51, 4.6, 12.32], [0.0, 6.54, 12.97], [1.45, 8.41, 13.46], [0.0, 10.43, 14.26], [-7.06, 5.89, 14.91], [2.89, 7.83, 15.56], [-4.34, 3.37, 16.36], [-5.79, 5.23, 16.85], [1.27, 7.18, 17.5], [0.0, 9.12, 18.15], [1.45, 10.99, 18.64], [2.89, 6.52, 19.44], [-1.27, 8.47, 20.09], [2.89, 10.41, 20.74], [-4.34, 5.95, 21.54], [0.0, 7.81, 22.03], [1.27, 9.76, 22.68], [0.0, 11.7, 23.33], [-1.45, 7.08, 23.82], [2.89, 9.1, 24.62], [-4.16, 4.56, 25.27], [0.0, 6.51, 25.91], [1.47, 8.51, 26.74], [-0.0, 10.34, 27.2], [-7.38, 5.79, 27.83], [2.86, 7.87, 28.63], [-1.6, 9.65, 28.87], [-5.83, 5.11, 29.83], [1.45, 7.3, 30.51], [-0.61, 8.88, 31.14], [0.96, 11.15, 31.62], [-2.89, 7.17, 7.56], [1.61, 2.06, 6.78], [-2.6, 9.86, 8.15], [7.09, 5.73, 8.33], [-5.9, 7.87, 8.97], [-4.25, 9.77, 9.79], [2.87, 5.31, 10.38], [-7.22, 7.29, 11.18], [-2.89, 9.14, 11.67], [-1.62, 11.09, 12.32], [-5.79, 6.54, 12.97], [-4.34, 8.41, 13.46], [2.89, 3.94, 14.26], [4.51, 5.89, 14.91], [-2.89, 7.83, 15.56], [-1.45, 9.85, 16.36], [5.79, 5.23, 16.85], [-4.51, 7.18, 17.5], [2.89, 2.64, 18.15], [4.34, 4.5, 18.64], [-2.89, 6.52, 19.44], [1.62, 1.98, 20.09], [-2.89, 10.41, 20.74], [7.23, 5.95, 21.54], [-5.79, 7.81, 22.03], [4.16, 3.27, 22.68], [2.89, 5.22, 23.33], [-7.23, 7.08, 23.82], [-2.89, 9.1, 24.62], [-1.27, 11.05, 25.27], [-5.79, 6.51, 25.91], [-4.34, 8.51, 26.71], [2.98, 3.96, 27.17], [4.15, 5.95, 27.85], [-2.96, 7.69, 28.53], [1.52, 3.16, 28.92], [5.89, 5.33, 29.69], [-4.22, 7.05, 30.5], [2.73, 2.54, 31.14], [4.16, 4.9, 31.58], [0.0, 0.68, 7.56], [4.5, 8.55, 6.78], [0.3, 3.38, 8.15], [1.3, 5.73, 8.33], [5.67, 7.87, 8.97], [-1.36, 3.28, 9.79], [-2.91, 5.31, 10.38], [4.35, 7.29, 11.18], [0.0, 2.65, 11.67], [1.27, 4.6, 12.32], [5.79, 6.54, 12.97], [-1.45, 1.92, 13.46], [-2.89, 3.94, 14.26], [-1.27, 5.89, 14.91], [0.0, 1.35, 15.56], [1.45, 3.37, 16.36], [0.0, 5.23, 16.85], [7.06, 7.18, 17.5], [-2.89, 2.64, 18.15], [-1.45, 4.5, 18.64], [0.0, 0.04, 19.44], [4.51, 8.47, 20.09], [0.0, 3.93, 20.74], [1.45, 5.95, 21.54], [5.79, 7.81, 22.03], [-1.62, 3.27, 22.68], [-2.89, 5.22, 23.33], [4.34, 7.08, 23.82], [0.0, 2.62, 24.62], [1.62, 4.56, 25.27], [5.79, 6.51, 25.91], [-1.46, 2.05, 26.69], [-2.99, 3.85, 27.28], [-1.66, 5.81, 27.8], [0.09, 1.31, 28.35], [4.44, 9.62, 29.21], [0.16, 5.29, 29.59], [7.58, 7.19, 30.32], [-2.61, 2.57, 31.29], [-1.13, 4.83, 31.8], [-1.88, 6.53, 53.63], [-1.88, 3.56, 53.64], [-4.05, 5.05, 53.72], [-4.05, 3.47, 51.5], [-4.05, 6.64, 51.49], [-1.88, 1.81, 51.54], [-1.88, 6.68, 49.24], [-1.88, 3.42, 49.24], [-4.05, 5.05, 49.24], [-4.05, 3.44, 47.0], [-4.05, 6.66, 47.0], [-1.88, 1.81, 47.0], [-1.88, 6.68, 44.76], [-1.88, 3.42, 44.76], [-4.05, 5.05, 44.76], [-4.05, 3.44, 42.52], [-4.05, 6.66, 42.52], [-1.88, 1.81, 42.52], [-1.88, 6.68, 40.27], [-1.88, 3.42, 40.27], [-4.05, 5.05, 40.27], [-4.05, 3.43, 38.07], [-4.05, 6.68, 37.98], [-1.89, 1.81, 38.03], [-1.82, 6.71, 35.7], [-1.92, 3.47, 35.85], [-4.05, 5.16, 35.65], [-4.18, 3.25, 33.82], [-3.97, 6.8, 33.23], [-1.99, 1.73, 33.74], [2.46, 6.53, 53.63], [2.46, 3.56, 53.64], [0.29, 5.05, 53.72], [0.29, 3.47, 51.5], [0.29, 6.64, 51.49], [-6.22, 8.29, 51.54], [2.46, 6.68, 49.24], [2.45, 3.42, 49.24], [0.29, 5.05, 49.24], [0.29, 3.44, 47.0], [0.29, 6.66, 47.0], [-6.22, 8.3, 47.0], [2.46, 6.68, 44.76], [2.45, 3.42, 44.76], [0.29, 5.05, 44.76], [0.29, 3.44, 42.52], [0.29, 6.66, 42.52], [-6.22, 8.3, 42.52], [2.46, 6.68, 40.27], [2.45, 3.42, 40.27], [0.29, 5.05, 40.27], [0.29, 3.44, 38.03], [0.27, 6.66, 38.03], [-6.23, 8.29, 38.0], [2.45, 6.67, 35.89], [2.42, 3.47, 35.78], [0.27, 5.06, 35.76], [0.15, 3.37, 33.6], [0.38, 6.66, 33.42], [2.37, 1.85, 33.58], [-6.22, 6.53, 53.63], [2.46, 10.05, 53.64], [0.29, 11.54, 53.72], [0.29, 9.95, 51.5], [-8.39, 6.64, 51.49], [2.46, 8.29, 51.54], [-6.22, 6.68, 49.24], [2.45, 9.91, 49.24], [0.29, 11.54, 49.24], [0.29, 9.93, 47.0], [-8.39, 6.66, 47.0], [2.46, 8.3, 47.0], [-6.22, 6.68, 44.76], [2.45, 9.91, 44.76], [0.29, 11.54, 44.76], [0.29, 9.93, 42.52], [-8.39, 6.66, 42.52], [2.46, 8.3, 42.52], [-6.22, 6.68, 40.27], [2.45, 9.91, 40.27], [0.29, 11.54, 40.27], [0.28, 9.93, 38.06], [-8.38, 6.67, 38.03], [2.46, 8.29, 38.12], [-6.26, 6.66, 35.71], [2.48, 9.89, 35.94], [0.29, 11.6, 35.81], [0.51, 9.87, 33.82], [0.17, 0.21, 33.1], [2.48, 8.22, 33.8], [6.8, 6.53, 53.63], [-1.88, 10.05, 53.64], [4.63, 5.05, 53.72], [4.63, 3.47, 51.5], [4.63, 6.64, 51.49], [-1.88, 8.29, 51.54], [6.79, 6.68, 49.24], [-1.88, 9.91, 49.24], [4.62, 5.05, 49.24], [-4.05, 9.93, 47.0], [4.62, 6.66, 47.0], [-1.88, 8.3, 47.0], [6.79, 6.68, 44.76], [-1.88, 9.91, 44.76], [4.62, 5.05, 44.76], [-4.05, 9.93, 42.52], [4.62, 6.66, 42.52], [-1.88, 8.3, 42.52], [6.79, 6.68, 40.27], [-1.88, 9.91, 40.27], [4.62, 5.05, 40.27], [-4.05, 9.9, 38.03], [4.62, 6.65, 38.06], [-1.88, 8.28, 38.0], [6.76, 6.6, 35.84], [-1.83, 9.96, 35.8], [4.62, 4.99, 35.84], [-3.98, 9.9, 33.63], [4.51, 6.61, 33.62], [-1.78, 8.4, 33.49]], "largest_force_eV_per_A": 0.038}, "notes_on_the_results": {"warnings": ["r²SCAN all but closes CuInSe₂'s gap, so its edges are less sure.", "In r²SCAN's narrower gaps the two crystals' bands overlap, so charge that passes between them may make the offsets too small."]}, "run_times": ["structure search with the learned potential PET-MAD and D3 (240 atoms): 455 s on 16 vCPUs (AMD EPYC).", "r²SCAN+rVV10 potentials and edges of a bulk crystal in our DFT code, 2 runs (3 to 8 atoms): 5 to 10 s each on 16 vCPUs (AMD EPYC).", "HSE06 band edges of a bulk crystal in our DFT code, 2 runs (3 to 8 atoms): 7 to 13 s each on 16 vCPUs (AMD EPYC).", "r²SCAN+rVV10 relaxation of a slab in our DFT code, 5 runs (120 to 240 atoms): 66 to 1,358 s each on 16 vCPUs (AMD EPYC).", "r²SCAN+rVV10 single point of a slab in our DFT code, 5 runs (120 to 240 atoms): 111 to 460 s each on 16 vCPUs (AMD EPYC, Intel Xeon)."]}